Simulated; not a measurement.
{"property": "segregation of a dopant, solute or vacancy to a planar fault", "host": "AlN", "host_structure": "wurtzite", "fault": "I1 stacking fault on (0 0 0 1)", "guest": "Sc on a site of Al, neutral", "series": ["Guests on sites of Al at the I1 stacking fault on (0 0 0 1) in wurtzite AlN"], "definition": "A segregation energy is that of the cell with the guest at a site, less that with it at the reference, 13.4 Å from the fault's middle. A negative one means that the fault binds the guest. The record is for this charge alone, which needn't be the stable one.", "method": "r²SCAN, with plane waves and PAW, in a fixed periodic cell of 264 sites, in which the faults lie 27 Å apart and the guest 10.8 Å from its images. The learned potential PET-MAD, which knows no charge, relaxed 24 starts, with the guest or its neighbours pushed off each site. r²SCAN relaxed every atom, from each ideal site, shaken and without symmetry. The plane waves faded out smoothly about a cutoff of 510 eV, with Gaussian smearing of 0.01 eV, and energies are taken to zero width. The k-mesh was 2×2×1, shifted off Γ. The DFT code's search for lower electronic states ran on each final structure, and included magnetic ones. HSE06 and PBEsol repeated the main sites as single points on r²SCAN's structures, at 480 and 480 eV. The structures were scaled by 1.002 for PBEsol, which brings the pure host to that functional's own volume. There is no spin–orbit coupling, and no vibration or temperature. Neighbours are listed out to 2.30 Å, or to 1.22 times the nearest one's distance if that is more.", "known_errors": "No segregation energy has been checked against a measurement. Wider or longer cells moved ten guests' energies by 0.003 eV (3%) on average, and at most by 0.019. A search with about three times the starts, and harder shakes, changed one of 32 cases drawn at random by over 0.01 eV: an interstitial H, by 0.08. None of those guests had a lone pair.", "segregation_energy_on_the_site_nearest_the_fault's_middle_eV": {"r2SCAN": -0.039, "HSE06": -0.036, "PBEsol": -0.032}, "sites": [{"height_ang": -0.96, "segregation_energy_eV": {"r2SCAN": -0.039, "HSE06": -0.036, "PBEsol": -0.032}, "r2SCAN": {"without_the_guest": {"stacking": "cubic", "neighbours_ang": "3 N at 1.889, 1 N at 1.911", "bader_charge_e": 2.5}, "neighbours_ang": "3 N at 2.038, 1 N at 2.087", "move_off_the_site_ang": 0.06, "bader_charge_e": 1.88, "gap_on_a_mesh_that_misses_the_band_edges_eV": 4.94}}, {"height_ang": 1.55, "segregation_energy_eV": {"r2SCAN": 0.115, "HSE06": 0.108, "PBEsol": 0.104}, "r2SCAN": {"without_the_guest": {"stacking": "hexagonal", "neighbours_ang": "3 N at 1.893, 1 N at 1.898", "bader_charge_e": 2.5}, "neighbours_ang": "3 N at 2.041, 1 N at 2.056", "move_off_the_site_ang": 0.02, "bader_charge_e": 1.87, "gap_on_a_mesh_that_misses_the_band_edges_eV": 4.98}}, {"height_ang": -3.45, "segregation_energy_eV": {"r2SCAN": 0.014}, "r2SCAN": {"without_the_guest": {"stacking": "hexagonal", "neighbours_ang": "3 N at 1.889, 1 N at 1.899", "bader_charge_e": 2.5}, "neighbours_ang": "3 N at 2.038, 1 N at 2.070", "move_off_the_site_ang": 0.07, "bader_charge_e": 1.88, "gap_on_a_mesh_that_misses_the_band_edges_eV": 5.14}}, {"height_ang": 4.04, "segregation_energy_eV": {"r2SCAN": 0.006}, "r2SCAN": {"without_the_guest": {"stacking": "hexagonal", "neighbours_ang": "3 N at 1.889, 1 N at 1.898", "bader_charge_e": 2.5}, "neighbours_ang": "3 N at 2.038, 1 N at 2.071", "move_off_the_site_ang": 0.06, "bader_charge_e": 1.88, "gap_on_a_mesh_that_misses_the_band_edges_eV": 5.15}}, {"height_ang": 11.52, "segregation_energy_eV": {"r2SCAN": 0.0}, "r2SCAN": {"without_the_guest": {"stacking": "hexagonal", "neighbours_ang": "3 N at 1.889, 1 N at 1.898", "bader_charge_e": 2.5}, "neighbours_ang": "3 N at 2.038, 1 N at 2.071", "move_off_the_site_ang": 0.06, "bader_charge_e": 1.88, "gap_on_a_mesh_that_misses_the_band_edges_eV": 5.25}}, {"height_ang": -13.41, "role": "the reference", "stands_at_eV": 0.0, "r2SCAN": {"without_the_guest": {"stacking": "hexagonal", "neighbours_ang": "3 N at 1.889, 1 N at 1.898", "bader_charge_e": 2.5}, "neighbours_ang": "3 N at 2.038, 1 N at 2.071", "move_off_the_site_ang": 0.06, "bader_charge_e": 1.88, "gap_on_a_mesh_that_misses_the_band_edges_eV": 5.26}}], "change_in_the_fault's_energy_for_each_percent_of_those_sites_mJ_per_m2": {"about": "It's an estimate for dilute guests spread at random, with no segregation. One part sums the energies on the 4 atomic planes of Al nearest the fault, and is uncertain by about 0.4, from the reference alone. The other is from the fault's own stress, as each per cent changes the lattice by +0.114%, taken as alike along all axes.", "r2SCAN": 3.6, "its_parts": {"from_the_sites": 1.9}}, "relaxation_volume_at_the_reference_from_the_cell's_pressure_r2SCAN_ang3": 7.1, "clean_fault_r2SCAN": {"energy_mJ_per_m2": 105, "expansion_along_the_normal_ang": 0.036, "volume_for_each_site_ang3": 10.42}, "perfect_crystal_r2SCAN": {"space_group": "P6_3mc (186)", "unstrained_cell_to_which_the_indices_refer": {"a_ang": 3.107, "b_ang": 3.107, "c_ang": 4.979, "alpha": 90.0, "beta": 90.0, "gamma": 120.0}, "bulk_modulus_at_fixed_shape_and_sites_GPa": 211, "unstrained_gap_eV": 4.91}, "structures_r2SCAN": {"about": "The atoms are those nearest the guest, in Å from it, with z along the fault's normal.", "cell_ang": [[9.321, -5.382, 0.0], [0.0, 10.763, 0.0], [-1.554, 0.897, 27.42]], "at_a_height_of_-0.96_ang": ["Sc 0.000 0.000 0.000", "N 0.000 1.952 -0.587", "N -1.691 -0.976 -0.587", "N 1.691 -0.976 -0.587", "N 0.000 0.000 2.087", "N 0.000 0.000 -2.976", "Al 0.000 1.837 -2.462", "Al -1.591 -0.919 -2.462", "Al 1.591 -0.919 -2.462", "Al 1.568 2.731 0.054", "Al 3.149 -0.007 0.054", "Al -1.581 -2.724 0.054", "Al 1.581 -2.724 0.054", "Al -3.149 -0.008 0.054", "Al -1.568 2.731 0.054", "Al -1.565 0.904 2.600", "Al 1.566 0.904 2.600", "Al 0.000 -1.808 2.600"], "at_the_reference": ["Sc 0.000 0.000 0.000", "N 1.692 0.977 -0.582", "N 0.000 -1.954 -0.582", "N -1.692 0.977 -0.582", "N 0.000 0.000 2.071", "N 0.000 0.000 -2.971", "Al 1.591 0.918 -2.455", "Al 0.000 -1.837 -2.455", "Al -1.591 0.918 -2.455", "Al 1.584 2.722 0.061", "Al 3.149 0.011 0.061", "Al -1.565 -2.733 0.061", "Al 1.565 -2.733 0.061", "Al -3.149 0.011 0.061", "Al -1.584 2.722 0.061", "Al 1.566 0.904 2.581", "Al 0.000 -1.808 2.581", "Al -1.566 0.904 2.581"]}, "run_times": ["r²SCAN relaxation of the perfect crystal, in the DFT code (4 atoms): 10 s on 8 vCPUs (AMD EPYC).", "r²SCAN relaxation of a fault, with single points of it and of the perfect crystal, in the DFT code (22 atoms): 43 s on 16 vCPUs (AMD EPYC).", "a search of a guest's sites and forms on the learned potential PET-MAD (264 atoms): 151 s on 16 vCPUs (AMD EPYC).", "r²SCAN runs of the wide cell without a guest, in the DFT code, 2 runs (264 atoms): 20 to 72 s each on 16 vCPUs (AMD EPYC).", "r²SCAN relaxation and single point of a guest at one site, in the DFT code, 6 runs (264 atoms): 277 to 690 s each on 16 vCPUs (AMD EPYC, Intel Xeon).", "HSE06 single points on r²SCAN's structures, in the DFT code (264 atoms): 67 s on one H100.", "PBEsol search for the perfect crystal's volume, in the DFT code (4 atoms): 4 s on 8 vCPUs (AMD EPYC).", "PBEsol single points on r²SCAN's structures, in the DFT code, 3 runs (264 atoms): 158 to 328 s each on 16 vCPUs (Intel Xeon, Intel Xeon 6975P-C)."]}